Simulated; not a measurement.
{"series": "C in conducting borides, oxides and phosphides, at vacancies", "what_changes": "the host", "about": "These values are gathered from the members' own records, and the series may have further members that aren't given here. A pair of members is compared in the methods that have both. The methods disagree on it if two put it in opposite orders, each by more than any stated margin, and it's otherwise too close to tell if one is within that margin. Signs are counted likewise. A percentage is null where the mean size is within the margin. Agreement between methods doesn't show that they're right.", "quantities": [{"quantity": "the static solution energy from the guest's element, with the removed atom going to its own pure element, in eV", "methods_and_checks": ["The guest's element is taken as diamond, which is not its standard state. Calculated in VASP, in an ideal crystal, at r²SCAN's structures, which began from learned potentials' searches. The other methods are single points. We found no sound measurement for this sort of guest and host, so these values are unchecked."], "members": [{"member": "TiB₂ (B site)", "r²SCAN": 1.5, "r²SCAN+rVV10": 1.49, "PBEsol": 1.36, "RPBE": 1.43}, {"member": "TiB₂ (Ti site)", "note": "That vacancy isn't a plain one: with the guest a host atom leaves its site.", "r²SCAN": 7.87, "r²SCAN+rVV10": 7.93, "PBEsol": 7.7, "RPBE": 7.4}, {"member": "ZrB₂ (B site)", "r²SCAN": 1.79, "r²SCAN+rVV10": 1.79, "PBEsol": 1.66, "RPBE": 1.72}, {"member": "ZrB₂ (Zr site)", "note": "That vacancy isn't a plain one: with the guest a host atom leaves its site.", "r²SCAN": 8.66, "r²SCAN+rVV10": 8.74, "PBEsol": 8.5, "RPBE": 8.19}, {"member": "NbB₂ (B site)", "note": "Its own record lists a doubt.", "r²SCAN": 2.6, "r²SCAN+rVV10": 2.61, "PBEsol": 2.53, "RPBE": 2.5}, {"member": "NbB₂ (Nb site)", "note": "That vacancy isn't a plain one: with the guest a host atom leaves its site. Its own record lists a doubt.", "r²SCAN": 5.81, "r²SCAN+rVV10": 5.94, "PBEsol": 6.15, "RPBE": 5.58}, {"member": "MoP (Mo site)", "r²SCAN": 4.47, "r²SCAN+rVV10": 4.56, "PBEsol": 4.53, "RPBE": 4.19}, {"member": "MoP (P site)", "r²SCAN": 2.34, "r²SCAN+rVV10": 2.36, "PBEsol": 2.36, "RPBE": 2.13}, {"member": "RuO₂ (O site)", "note": "Its own record lists a doubt.", "r²SCAN": 3.92, "r²SCAN+rVV10": 4.05, "PBEsol": 3.87, "RPBE": 3.17}, {"member": "RuO₂ (Ru site)", "note": "Its own record lists a doubt.", "r²SCAN": 2.14, "r²SCAN+rVV10": 2.26, "PBEsol": 2.01, "RPBE": 1.34}, {"member": "HfB₂ (B site)", "r²SCAN": 2.07, "r²SCAN+rVV10": 2.06, "PBEsol": 1.92, "RPBE": 2.0}, {"member": "HfB₂ (Hf site)", "note": "That vacancy isn't a plain one: with the guest a host atom leaves its site.", "r²SCAN": 8.82, "r²SCAN+rVV10": 8.91, "PBEsol": 8.61, "RPBE": 8.29}, {"member": "TaB₂ (B site)", "note": "Its own record lists a doubt.", "r²SCAN": 2.8, "r²SCAN+rVV10": 2.81, "PBEsol": 2.83, "RPBE": 2.68}, {"member": "TaB₂ (Ta site)", "note": "That vacancy isn't a plain one: with the guest a host atom leaves its site. Its own record lists a doubt.", "r²SCAN": 4.73, "r²SCAN+rVV10": 4.86, "PBEsol": 5.16, "RPBE": 4.49}, {"member": "IrO₂ (Ir site)", "r²SCAN": 2.45, "r²SCAN+rVV10": 2.53, "PBEsol": 2.41, "RPBE": 1.77}, {"member": "IrO₂ (O site)", "r²SCAN": 2.95, "r²SCAN+rVV10": 3.09, "PBEsol": 2.97, "RPBE": 2.26}], "agreement": {"margin": 0.03, "all methods": {"on_each_member's_sign": {"agree": 16, "disagree": 0}, "on_each_pair's_order": {"agree": 113, "disagree": 7}}, "r²SCAN+rVV10 against r²SCAN": {"on_each_member's_sign": {"agree": 16, "disagree": 0}, "on_each_pair's_order": {"agree": 120, "disagree": 0}, "mean_difference": 0.0669, "mean_absolute_difference_as_percent_of_the_mean_size": 1.7, "mean_absolute_difference_in_changes_between_members_as_percent_of_their_mean_size": 2.4}, "PBEsol against r²SCAN": {"on_each_member's_sign": {"agree": 16, "disagree": 0}, "on_each_pair's_order": {"agree": 120, "disagree": 0}, "mean_difference": -0.0219, "mean_absolute_difference_as_percent_of_the_mean_size": 3.3, "mean_absolute_difference_in_changes_between_members_as_percent_of_their_mean_size": 6.9}, "RPBE against r²SCAN": {"on_each_member's_sign": {"agree": 16, "disagree": 0}, "on_each_pair's_order": {"agree": 113, "disagree": 7}, "mean_difference": -0.361, "mean_absolute_difference_as_percent_of_the_mean_size": 8.9, "mean_absolute_difference_in_changes_between_members_as_percent_of_their_mean_size": 11.2}}}, {"quantity": "the static binding energy of an interstitial guest to the vacancy, positive where they attract, in eV", "methods_and_checks": ["Calculated in VASP, in an ideal crystal, at r²SCAN's structures, which began from learned potentials' searches. The other methods are single points. We found no sound measurement for this sort of guest and host, so these values are unchecked."], "members": [{"member": "TiB₂ (B site)", "r²SCAN": 7.94, "r²SCAN+rVV10": 8.07, "PBEsol": 8.03, "RPBE": 7.58}, {"member": "TiB₂ (Ti site)", "note": "That vacancy isn't a plain one: with the guest a host atom leaves its site.", "r²SCAN": 3.51, "r²SCAN+rVV10": 3.65, "PBEsol": 3.94, "RPBE": 3.45}, {"member": "ZrB₂ (B site)", "r²SCAN": 5.9, "r²SCAN+rVV10": 6.04, "PBEsol": 6.28, "RPBE": 5.71}, {"member": "ZrB₂ (Zr site)", "note": "That vacancy isn't a plain one: with the guest a host atom leaves its site.", "r²SCAN": 1.04, "r²SCAN+rVV10": 1.19, "PBEsol": 1.77, "RPBE": 1.16}, {"member": "NbB₂ (B site)", "note": "Its own record lists a doubt.", "r²SCAN": 3.09, "r²SCAN+rVV10": 3.19, "PBEsol": 3.43, "RPBE": 3.01}, {"member": "NbB₂ (Nb site)", "note": "That vacancy isn't a plain one: with the guest a host atom leaves its site. Its own record lists a doubt.", "r²SCAN": 1.04, "r²SCAN+rVV10": 1.12, "PBEsol": 1.3, "RPBE": 1.07}, {"member": "MoP (Mo site)", "r²SCAN": 1.76, "r²SCAN+rVV10": 1.79, "PBEsol": 1.69, "RPBE": 1.59}, {"member": "MoP (P site)", "r²SCAN": 4.78, "r²SCAN+rVV10": 4.9, "PBEsol": 4.65, "RPBE": 4.34}, {"member": "RuO₂ (O site)", "note": "Its own record lists a doubt.", "r²SCAN": 2.62, "r²SCAN+rVV10": 2.76, "PBEsol": 3.08, "RPBE": 2.7}, {"member": "RuO₂ (Ru site)", "note": "Its own record lists a doubt.", "r²SCAN": 4.23, "r²SCAN+rVV10": 4.37, "PBEsol": 4.08, "RPBE": 3.69}, {"member": "HfB₂ (B site)", "r²SCAN": 6.1, "r²SCAN+rVV10": 6.25, "PBEsol": 6.42, "RPBE": 5.73}, {"member": "HfB₂ (Hf site)", "note": "That vacancy isn't a plain one: with the guest a host atom leaves its site.", "r²SCAN": 1.14, "r²SCAN+rVV10": 1.31, "PBEsol": 1.79, "RPBE": 1.09}, {"member": "TaB₂ (B site)", "note": "Its own record lists a doubt.", "r²SCAN": 2.21, "r²SCAN+rVV10": 2.29, "PBEsol": 2.53, "RPBE": 2.1}, {"member": "TaB₂ (Ta site)", "note": "That vacancy isn't a plain one: with the guest a host atom leaves its site. Its own record lists a doubt.", "r²SCAN": 0.96, "r²SCAN+rVV10": 1.03, "PBEsol": 1.23, "RPBE": 0.91}, {"member": "IrO₂ (Ir site)", "r²SCAN": 5.37, "r²SCAN+rVV10": 5.4, "PBEsol": 4.44, "RPBE": 4.1}, {"member": "IrO₂ (O site)", "r²SCAN": 4.58, "r²SCAN+rVV10": 4.56, "PBEsol": 4.33, "RPBE": 4.21}], "agreement": {"margin": 0.03, "all methods": {"on_each_member's_sign": {"agree": 16, "disagree": 0}, "on_each_pair's_order": {"agree": 112, "disagree": 5, "too_close_to_tell": 3}}, "r²SCAN+rVV10 against r²SCAN": {"on_each_member's_sign": {"agree": 16, "disagree": 0}, "on_each_pair's_order": {"agree": 119, "disagree": 0, "too_close_to_tell": 1}, "mean_difference": 0.103, "mean_absolute_difference_as_percent_of_the_mean_size": 3.0, "mean_absolute_difference_in_changes_between_members_as_percent_of_their_mean_size": 2.4}, "PBEsol against r²SCAN": {"on_each_member's_sign": {"agree": 16, "disagree": 0}, "on_each_pair's_order": {"agree": 115, "disagree": 3, "too_close_to_tell": 2}, "mean_difference": 0.17, "mean_absolute_difference_as_percent_of_the_mean_size": 10.3, "mean_absolute_difference_in_changes_between_members_as_percent_of_their_mean_size": 17.6}, "RPBE against r²SCAN": {"on_each_member's_sign": {"agree": 16, "disagree": 0}, "on_each_pair's_order": {"agree": 114, "disagree": 3, "too_close_to_tell": 3}, "mean_difference": -0.239, "mean_absolute_difference_as_percent_of_the_mean_size": 7.6, "mean_absolute_difference_in_changes_between_members_as_percent_of_their_mean_size": 13.7}}}]}